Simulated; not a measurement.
{"material": "F-43m BeS(100) on P6₃/mmc LiNbO₂(0001)", "family": "junctions of semiconductors and insulators", "design": {"substrate": "LiNbO2", "film": "BeS", "fit": 1}, "method": "One abrupt interface between two stoichiometric slabs in vacuum, at 0 K, with the film strained to the substrate. Indices are on the axes of each space group's standard setting. Each crystal was relaxed beforehand in r²SCAN+rVV10 in VASP. The learned potential PET-MAD ranked its faces and endings, and with D3 chose the arrangement, and but for magnetic metals and some other magnets set the film's thinning and inner displacements and each slab's far face, which DFT holds as they are. r²SCAN+rVV10 in our DFT code (PAW, 480 eV, dipole correction) relaxed up to 6 Å on each side of the interface, and the same atoms of each slab alone, for up to three pairs of endings. The values are those of the pair with the highest work of separation less the cost of its two cuts, which is the potential's less what the bare slabs gain in DFT. Band edges are those of the unstrained bulk crystals in HSE06, plus any spin–orbit shift from r²SCAN in VASP, lined up by the atoms' potentials in each slab's middle, and followed to the interface along any field there.", "check_against_measurements": {"summary": "The valence offsets were compared with published measurements on 103 pairs, whatever face was measured, and the conduction offsets on 40, many of them derived from measured gaps. They were 0.91 and 0.93 eV off (root mean square). Half of the valence offsets were within 0.38 eV, but 19 missed by over 1 eV, and the worst by 3.9 eV. Sorted afterwards, those with a face that is said to be made neutral by a partly filled plane, or with a warning of a field, did no better than predicting no change, and those with a gap of over 6 eV were about 1.2 eV off. The work and the dipole are unchecked. About a fifth of the library was added after this comparison: most of its magnets, ordered alloys and semimetals, every crystal of over 24 atoms, and those with Pr, Nd or a noble gas.", "properties": {"valence offset": {"bar": "missed, with a mean error in a change of 0.92 eV, against a bar of 0.35 and 1.76 for predicting no change", "least_change_taken_as_resolved": "0.95 eV"}, "conduction offset": {"bar": "missed, with a mean error in a change of 0.70 eV, against a bar of 0.35 and 1.42 for predicting no change", "least_change_taken_as_resolved": "0.95 eV"}}}, "known_limit": "Our DFT code often warns that a k-mesh, which is shifted off Γ, lacks the crystal's symmetry. For 107 bulk crystals with that warning, the HSE06 gaps were within 0.1 eV of VASP's. Its effect on the slabs is untested.", "warnings": ["Nothing tests how far the two crystals would react in time, or whether this interface could be grown. Other faces, endings or oxygen contents can give very different values."], "caution": "Some of these results are doubtful; see the notes after them.", "substrate": {"formula": "LiNbO2", "space_group": "P6_3/mmc", "lattice_lengths_A": [2.896, 2.896, 10.366], "face": "(0001)", "cells_in_the_ending": 2, "outer_planes_before_relaxing": "Li, O₂ at 1.3 Å, Nb₂ at 2.6 Å", "on_the_relaxed_bare_face": "each element's outermost atom lies at a depth of 0.0 Å for Li, 0.9 Å for O and 2.2 Å for Nb", "hse06_gap_eV": 2.36, "r2scan_rvv10_gap_without_spin_orbit_coupling_eV": 1.85, "spin_orbit_coupling_included": true, "bare_ionisation_energy_eV": 1.79, "bare_electron_affinity_eV": -0.57}, "film": {"formula": "BeS", "space_group": "F-43m", "lattice_lengths_A": [4.865, 4.865, 4.865], "face": "(100)", "cells_in_the_ending": 2, "outer_planes_before_relaxing": "Be, S₂ at 1.2 Å, Be₂ at 2.4 Å", "on_the_relaxed_bare_face": "each element's outermost atom lies at a depth of 0.0 Å for Be and 0.1 Å for S", "note": "The lattice lengths are the unstrained crystal's, and the bare levels the strained film's.", "hse06_gap_eV": 4.08, "r2scan_rvv10_gap_without_spin_orbit_coupling_eV": 3.53, "spin_orbit_coupling_included": false, "bare_ionisation_energy_eV": 6.86, "bare_electron_affinity_eV": 2.79}, "fit": "6 cells of BeS(100) on 10 of LiNbO₂(0001), with [010] along [01-10], in 72.6 Å² and 256 atoms; the film is strained by +3.1% and −0.8% in the plane and −0.9% along its normal", "values": {"valence_offset_eV": -1.65, "conduction_offset_eV": 0.07, "work_of_separation_J_per_m2": 1.58, "shortest_distance_across_A": 1.56, "interface_dipole_eV": 3.43, "alignment": "between types I and II, as the two conduction edges are nearly level"}, "standard_errors": {}, "definitions": {"valence_offset_eV": "The film's valence edge less the substrate's.", "conduction_offset_eV": "The film's conduction edge less the substrate's.", "work_of_separation_J_per_m2": "The energy to part the interface into two relaxed slabs, with the film still strained.", "shortest_distance_across_A": "The shortest distance between an atom of the substrate and one of the film.", "interface_dipole_eV": "How far joining raises the film's levels against the substrate's, from where a common vacuum level puts them."}, "search": ["the learned potential PET-MAD, with D3's dispersion, relaxed 32 placings of 2 pairs of endings, and has a work of separation of 1.79 J/m² for this one", "LiNbO₂(0001) is made neutral by a partly filled outer plane, and ends, before relaxing and in 2 cells of its face, in Li, O₂ at 1.3 Å, Nb₂ at 2.6 Å", "BeS(100) is made neutral by a partly filled outer plane, and ends, before relaxing and in 2 cells of its face, in Be, S₂ at 1.2 Å, Be₂ at 2.4 Å"], "other_endings": ["in the same DFT with BeS ending in S, Be₂ at 1.2 Å, S₂ at 2.4 Å, which ranks 1.00 J/m² behind: valence offset −3.49 eV, conduction offset −1.77 eV, dipole +3.39 eV and work of separation 0.68 J/m², with a bare ionisation energy of 8.67 eV for BeS and S–Li nearest across (its joined cell's furthest atom, of Be, moved 0.50 Å; less sure, for states deep in a bare slab's gap)"], "bonding": "shortest distance across 1.56 Å (Be–O, the film's atom first); contacts within 1.17 times their covalent radii and 0.7 Å of both atoms' shortest: Be–O 4.1 per nm² at 1.56–1.60 Å, S–Li 13.8 per nm² at 2.26–2.62 Å", "structure": {"cell_A": [[-4.344, -2.508, 0.0], [7.24, -12.541, 0.0], [0.0, 0.0, 51.84]], "symbols": "Li O O Nb Nb O O Li Li O O Nb Nb O O Li Li O O Nb Nb O O Li Li O O Nb Nb O O Li Li O O Nb Nb O O Li Li O O Nb Nb O O Li Li O O Nb Nb O O Li Li O O Nb Nb O O Li Li O O Nb Nb O O Li Li O O Nb Nb O O Li Li O O Nb Nb O O Li Li O O Nb Nb O O Li Li O O Nb Nb O O Li Li O O Nb Nb O O Li Li O O Nb Nb O O Li Li O O Nb Nb O O Li Li O O Nb Nb O O Li Li O O Nb Nb O O Li Li O O Nb Nb O O Li Li O O Nb Nb O O Li Be S S Be Be S S Be Be S S Be Be S S Be Be S S Be Be S S Be Be S S Be Be S S Be Be S S Be Be S S Be Be S S Be Be S S Be Be S S Be Be S S Be Be S S Be Be S S Be Be S S Be Be S S Be Be S S Be Be S S Be Be S S Be Be S S Be Be S S Be Be S S Be", "substrate_atoms": 160, "positions_from_the_learned_potential_A": [[1.49, -12.52, 6.52], [4.37, -9.18, 7.36], [2.88, -11.72, 7.43], [2.89, -8.37, 8.68], [1.46, -10.86, 8.74], [4.33, -9.2, 10.02], [2.91, -11.7, 10.05], [5.79, -10.04, 11.29], [2.91, -10.03, 11.29], [2.9, -8.36, 12.56], [1.45, -10.87, 12.56], [4.34, -9.2, 13.88], [2.9, -11.7, 13.88], [2.9, -8.36, 15.2], [1.45, -10.87, 15.2], [1.45, -12.54, 16.47], [2.9, -10.03, 16.47], [4.34, -9.2, 17.74], [2.9, -11.7, 17.74], [2.9, -8.36, 19.06], [1.45, -10.87, 19.06], [4.34, -9.2, 20.39], [2.9, -11.7, 20.39], [1.45, -12.53, 21.64], [2.9, -10.04, 21.65], [2.9, -8.36, 22.88], [1.45, -10.86, 22.88], [4.35, -9.19, 24.2], [2.88, -11.72, 24.21], [2.92, -8.35, 25.49], [1.45, -10.85, 25.63], [3.27, -9.86, 26.66], [0.04, -10.01, 6.52], [2.93, -6.67, 7.36], [1.43, -9.21, 7.43], [1.44, -5.86, 8.68], [0.01, -8.36, 8.74], [2.88, -6.7, 10.02], [1.46, -9.19, 10.05], [4.34, -7.53, 11.29], [1.46, -7.52, 11.29], [1.45, -5.85, 12.56], [0.0, -8.36, 12.56], [2.9, -6.69, 13.88], [1.45, -9.2, 13.88], [1.45, -5.85, 15.2], [0.0, -8.36, 15.2], [4.34, -7.52, 16.47], [1.45, -7.52, 16.47], [2.9, -6.69, 17.74], [1.45, -9.2, 17.74], [1.45, -5.85, 19.06], [0.0, -8.36, 19.06], [2.9, -6.69, 20.39], [1.45, -9.2, 20.39], [0.01, -10.04, 21.64], [1.45, -7.52, 21.64], [1.44, -5.85, 22.88], [-0.0, -8.36, 22.87], [2.91, -6.68, 24.2], [1.45, -9.19, 24.21], [1.41, -5.88, 25.48], [0.03, -8.35, 25.46], [1.76, -7.39, 26.76], [-1.4, -7.5, 6.52], [1.48, -4.16, 7.36], [-0.02, -6.7, 7.43], [-0.01, -3.35, 8.68], [-1.44, -5.85, 8.74], [1.44, -4.19, 10.02], [0.02, -6.68, 10.05], [2.9, -5.02, 11.29], [0.01, -5.01, 11.29], [0.0, -3.34, 12.56], [-1.45, -5.85, 12.56], [1.45, -4.18, 13.88], [0.0, -6.69, 13.88], [0.0, -3.34, 15.2], [-1.45, -5.85, 15.2], [-1.45, -7.52, 16.47], [0.0, -5.02, 16.47], [1.45, -4.18, 17.74], [0.0, -6.69, 17.74], [0.0, -3.34, 19.06], [-1.45, -5.85, 19.06], [1.45, -4.18, 20.39], [0.0, -6.69, 20.39], [2.88, -5.02, 21.64], [-0.02, -5.01, 21.66], [-0.04, -3.34, 22.97], [-1.48, -5.82, 22.93], [1.44, -4.2, 24.22], [-0.01, -6.71, 24.21], [0.02, -3.37, 25.55], [-1.47, -5.97, 25.65], [0.77, -4.62, 26.8], [-2.85, -4.99, 6.52], [0.03, -1.66, 7.36], [-1.47, -4.19, 7.43], [-1.46, -0.84, 8.68], [-2.88, -3.34, 8.74], [-0.01, -1.68, 10.02], [-1.43, -4.17, 10.05], [1.45, -2.51, 11.29], [-1.44, -2.5, 11.29], [-1.45, -0.84, 12.56], [-2.9, -3.34, 12.56], [0.0, -1.67, 13.88], [-1.45, -4.18, 13.88], [-1.45, -0.84, 15.2], [-2.9, -3.34, 15.2], [1.45, -2.51, 16.47], [-1.45, -2.51, 16.47], [0.0, -1.67, 17.74], [-1.45, -4.18, 17.74], [-1.45, -0.84, 19.06], [-2.9, -3.34, 19.06], [0.0, -1.67, 20.39], [-1.45, -4.18, 20.39], [-2.89, -5.0, 21.68], [-1.44, -2.51, 21.69], [-1.42, -0.86, 22.91], [-2.89, -3.36, 22.97], [0.0, -1.66, 24.3], [-1.47, -4.19, 24.33], [5.79, -13.32, 25.52], [-2.91, -3.21, 25.74], [-1.12, -2.78, 26.91], [-4.3, -2.49, 6.52], [5.82, -11.69, 7.36], [-2.92, -1.68, 7.43], [4.33, -10.88, 8.68], [2.91, -13.37, 8.74], [5.78, -11.71, 10.02], [-2.88, -1.66, 10.05], [0.0, -0.01, 11.29], [4.36, -12.54, 11.29], [4.34, -10.87, 12.56], [2.9, -13.38, 12.56], [5.79, -11.7, 13.88], [4.34, -14.21, 13.88], [4.34, -10.87, 15.2], [2.9, -13.38, 15.2], [0.0, 0.0, 16.47], [4.34, -12.54, 16.47], [5.79, -11.7, 17.74], [4.34, -14.21, 17.74], [4.34, -10.87, 19.06], [2.9, -13.38, 19.06], [5.79, -11.7, 20.39], [4.34, -14.21, 20.39], [-4.34, -2.52, 21.66], [4.34, -12.55, 21.64], [4.33, -10.86, 22.87], [2.91, -13.38, 22.87], [5.8, -11.7, 24.17], [4.34, -14.18, 24.25], [4.33, -10.88, 25.45], [2.85, -13.38, 25.44], [5.15, -11.94, 26.88], [2.1, -7.45, 45.32], [3.91, -7.91, 45.17], [2.71, -11.18, 45.16], [-0.06, -8.71, 43.93], [3.32, -9.55, 43.92], [1.63, -9.12, 42.71], [5.0, -9.97, 42.71], [2.11, -7.46, 41.51], [1.14, -10.8, 41.52], [3.8, -7.87, 40.32], [2.83, -11.22, 40.32], [-0.06, -8.71, 39.12], [3.32, -9.55, 39.12], [1.63, -9.13, 37.91], [5.01, -9.96, 37.91], [2.11, -7.46, 36.71], [1.14, -10.8, 36.71], [3.8, -7.87, 35.5], [2.83, -11.22, 35.5], [-0.06, -8.71, 34.29], [3.32, -9.55, 34.29], [1.63, -9.13, 33.09], [5.01, -9.96, 33.09], [2.11, -7.46, 31.9], [1.15, -10.8, 31.88], [3.78, -7.85, 30.67], [2.85, -11.25, 30.67], [-0.09, -8.68, 29.47], [3.31, -9.56, 29.52], [1.6, -9.18, 28.27], [5.01, -9.97, 28.28], [1.13, -10.84, 27.18], [-0.31, -3.27, 45.32], [1.5, -3.73, 45.17], [0.3, -7.0, 45.16], [-2.48, -4.53, 43.93], [0.9, -5.37, 43.92], [-0.79, -4.94, 42.71], [2.59, -5.79, 42.71], [-0.3, -3.28, 41.51], [-1.27, -6.62, 41.52], [1.39, -3.69, 40.32], [0.42, -7.04, 40.32], [-2.48, -4.53, 39.12], [0.9, -5.37, 39.12], [-0.79, -4.95, 37.91], [2.59, -5.78, 37.91], [-0.3, -3.28, 36.71], [-1.27, -6.62, 36.71], [1.39, -3.69, 35.5], [0.42, -7.04, 35.5], [-2.48, -4.53, 34.29], [0.9, -5.37, 34.29], [-0.79, -4.95, 33.09], [2.59, -5.78, 33.09], [-0.31, -3.28, 31.93], [-1.25, -6.62, 31.9], [1.39, -3.69, 30.74], [0.45, -7.03, 30.67], [-2.51, -4.52, 29.6], [0.94, -5.32, 29.53], [-0.8, -4.86, 28.38], [2.6, -5.63, 28.19], [-1.26, -6.39, 27.17], [4.52, -11.63, 45.32], [6.33, -12.09, 45.17], [-2.12, -2.82, 45.16], [2.35, -12.89, 43.93], [-1.51, -1.19, 43.92], [4.04, -13.3, 42.71], [0.18, -1.61, 42.71], [4.52, -11.64, 41.51], [-3.68, -2.44, 41.52], [6.21, -12.05, 40.32], [-1.99, -2.86, 40.32], [2.35, -12.89, 39.12], [-1.51, -1.19, 39.12], [4.04, -13.31, 37.91], [0.18, -1.6, 37.91], [4.52, -11.64, 36.71], [-3.68, -2.44, 36.71], [6.21, -12.05, 35.5], [-1.99, -2.86, 35.5], [2.35, -12.89, 34.29], [-1.51, -1.19, 34.29], [4.04, -13.31, 33.09], [0.18, -1.6, 33.09], [4.52, -11.64, 31.9], [-3.7, -2.44, 31.9], [6.19, -12.06, 30.68], [-1.99, -2.86, 30.74], [2.41, -12.94, 29.46], [-1.54, -1.22, 29.52], [4.05, -13.48, 28.21], [0.18, -1.64, 28.37], [-3.55, -2.7, 27.13]], "relaxed_positions_A": [[1.49, -12.52, 6.52], [4.37, -9.18, 7.36], [2.88, -11.72, 7.43], [2.89, -8.37, 8.68], [1.46, -10.86, 8.74], [4.33, -9.2, 10.02], [2.91, -11.7, 10.05], [5.79, -10.04, 11.29], [2.91, -10.03, 11.29], [2.9, -8.36, 12.56], [1.45, -10.87, 12.56], [4.34, -9.2, 13.88], [2.9, -11.7, 13.88], [2.9, -8.36, 15.2], [1.45, -10.87, 15.2], [1.45, -12.54, 16.47], [2.9, -10.03, 16.47], [4.34, -9.2, 17.74], [2.9, -11.7, 17.74], [2.9, -8.36, 19.06], [1.45, -10.87, 19.06], [4.34, -9.2, 20.39], [2.9, -11.7, 20.39], [1.45, -12.54, 21.65], [2.9, -10.04, 21.66], [2.91, -8.35, 22.9], [1.46, -10.86, 22.92], [4.35, -9.19, 24.22], [2.9, -11.72, 24.24], [2.92, -8.35, 25.53], [1.46, -10.85, 25.66], [3.25, -9.85, 26.67], [0.04, -10.01, 6.52], [2.93, -6.67, 7.36], [1.43, -9.21, 7.43], [1.44, -5.86, 8.68], [0.01, -8.36, 8.74], [2.88, -6.7, 10.02], [1.46, -9.19, 10.05], [4.34, -7.53, 11.29], [1.46, -7.52, 11.29], [1.45, -5.85, 12.56], [0.0, -8.36, 12.56], [2.9, -6.69, 13.88], [1.45, -9.2, 13.88], [1.45, -5.85, 15.2], [0.0, -8.36, 15.2], [4.34, -7.52, 16.47], [1.45, -7.52, 16.47], [2.9, -6.69, 17.74], [1.45, -9.2, 17.74], [1.45, -5.85, 19.06], [0.0, -8.36, 19.06], [2.9, -6.69, 20.39], [1.45, -9.2, 20.39], [0.01, -10.03, 21.65], [1.46, -7.53, 21.65], [1.44, -5.85, 22.91], [0.0, -8.36, 22.89], [2.92, -6.68, 24.23], [1.46, -9.18, 24.23], [1.42, -5.88, 25.51], [0.04, -8.34, 25.48], [1.76, -7.4, 26.76], [-1.4, -7.5, 6.52], [1.48, -4.16, 7.36], [-0.02, -6.7, 7.43], [-0.01, -3.35, 8.68], [-1.44, -5.85, 8.74], [1.44, -4.19, 10.02], [0.02, -6.68, 10.05], [2.9, -5.02, 11.29], [0.01, -5.01, 11.29], [0.0, -3.34, 12.56], [-1.45, -5.85, 12.56], [1.45, -4.18, 13.88], [0.0, -6.69, 13.88], [0.0, -3.34, 15.2], [-1.45, -5.85, 15.2], [-1.45, -7.52, 16.47], [0.0, -5.02, 16.47], [1.45, -4.18, 17.74], [0.0, -6.69, 17.74], [0.0, -3.34, 19.06], [-1.45, -5.85, 19.06], [1.45, -4.18, 20.39], [0.0, -6.69, 20.39], [2.89, -5.03, 21.64], [-0.01, -5.01, 21.66], [-0.02, -3.33, 22.98], [-1.46, -5.83, 22.97], [1.44, -4.2, 24.25], [0.0, -6.71, 24.23], [0.02, -3.38, 25.58], [-1.46, -5.97, 25.68], [0.76, -4.63, 26.81], [-2.85, -4.99, 6.52], [0.03, -1.66, 7.36], [-1.47, -4.19, 7.43], [-1.46, -0.84, 8.68], [-2.88, -3.34, 8.74], [-0.01, -1.68, 10.02], [-1.43, -4.17, 10.05], [1.45, -2.51, 11.29], [-1.44, -2.5, 11.29], [-1.45, -0.84, 12.56], [-2.9, -3.34, 12.56], [0.0, -1.67, 13.88], [-1.45, -4.18, 13.88], [-1.45, -0.84, 15.2], [-2.9, -3.34, 15.2], [1.45, -2.51, 16.47], [-1.45, -2.51, 16.47], [0.0, -1.67, 17.74], [-1.45, -4.18, 17.74], [-1.45, -0.84, 19.06], [-2.9, -3.34, 19.06], [0.0, -1.67, 20.39], [-1.45, -4.18, 20.39], [-2.89, -5.0, 21.68], [-1.44, -2.51, 21.69], [-1.42, -0.86, 22.94], [-2.88, -3.36, 23.0], [0.01, -1.66, 24.32], [-1.45, -4.18, 24.34], [5.8, -13.32, 25.56], [-2.9, -3.2, 25.76], [-1.13, -2.76, 26.9], [-4.3, -2.49, 6.52], [5.82, -11.69, 7.36], [-2.92, -1.68, 7.43], [4.33, -10.88, 8.68], [2.91, -13.37, 8.74], [5.78, -11.71, 10.02], [-2.88, -1.66, 10.05], [0.0, -0.01, 11.29], [4.36, -12.54, 11.29], [4.34, -10.87, 12.56], [2.9, -13.38, 12.56], [5.79, -11.7, 13.88], [4.34, -14.21, 13.88], [4.34, -10.87, 15.2], [2.9, -13.38, 15.2], [0.0, 0.0, 16.47], [4.34, -12.54, 16.47], [5.79, -11.7, 17.74], [4.34, -14.21, 17.74], [4.34, -10.87, 19.06], [2.9, -13.38, 19.06], [5.79, -11.7, 20.39], [4.34, -14.21, 20.39], [-4.34, -2.51, 21.67], [4.34, -12.54, 21.65], [4.34, -10.87, 22.89], [2.91, -13.39, 22.9], [5.8, -11.7, 24.21], [4.35, -14.18, 24.27], [4.33, -10.88, 25.49], [2.87, -13.39, 25.47], [5.08, -11.95, 26.88], [2.09, -7.45, 45.38], [3.9, -7.91, 45.23], [2.7, -11.18, 45.22], [-0.08, -8.71, 43.99], [3.3, -9.55, 43.98], [1.61, -9.12, 42.77], [4.99, -9.97, 42.77], [2.1, -7.46, 41.57], [1.13, -10.8, 41.58], [3.78, -7.88, 40.38], [2.82, -11.22, 40.38], [-0.08, -8.71, 39.18], [3.3, -9.55, 39.18], [1.61, -9.13, 37.97], [4.99, -9.97, 37.97], [2.1, -7.46, 36.77], [1.13, -10.8, 36.77], [3.78, -7.88, 35.56], [2.82, -11.22, 35.56], [-0.08, -8.71, 34.35], [3.3, -9.55, 34.35], [1.61, -9.13, 33.15], [4.99, -9.97, 33.15], [2.09, -7.46, 31.95], [1.13, -10.8, 31.92], [3.76, -7.85, 30.72], [2.84, -11.25, 30.72], [-0.1, -8.68, 29.5], [3.3, -9.56, 29.55], [1.59, -9.19, 28.32], [4.99, -9.96, 28.31], [1.11, -10.84, 27.19], [-0.32, -3.27, 45.38], [1.49, -3.73, 45.23], [0.28, -7.0, 45.22], [-2.49, -4.53, 43.99], [0.89, -5.37, 43.98], [-0.8, -4.94, 42.77], [2.58, -5.79, 42.77], [-0.32, -3.28, 41.57], [-1.28, -6.62, 41.58], [1.37, -3.69, 40.38], [0.41, -7.04, 40.38], [-2.49, -4.53, 39.18], [0.89, -5.37, 39.18], [-0.8, -4.95, 37.97], [2.58, -5.78, 37.97], [-0.32, -3.28, 36.77], [-1.28, -6.62, 36.77], [1.37, -3.69, 35.56], [0.41, -7.04, 35.56], [-2.49, -4.53, 34.35], [0.89, -5.37, 34.35], [-0.8, -4.95, 33.15], [2.58, -5.78, 33.15], [-0.32, -3.28, 31.97], [-1.27, -6.62, 31.95], [1.37, -3.69, 30.79], [0.43, -7.03, 30.72], [-2.53, -4.52, 29.62], [0.92, -5.32, 29.56], [-0.82, -4.87, 28.42], [2.59, -5.62, 28.23], [-1.27, -6.39, 27.18], [4.5, -11.63, 45.38], [6.31, -12.09, 45.23], [-2.13, -2.82, 45.22], [2.33, -12.89, 43.99], [-1.52, -1.19, 43.98], [4.03, -13.3, 42.77], [0.16, -1.61, 42.77], [4.51, -11.64, 41.57], [-3.7, -2.44, 41.58], [6.2, -12.06, 40.38], [-2.01, -2.86, 40.38], [2.34, -12.89, 39.18], [-1.52, -1.19, 39.18], [4.03, -13.31, 37.97], [0.16, -1.6, 37.97], [4.51, -11.64, 36.77], [-3.7, -2.44, 36.77], [6.2, -12.06, 35.56], [-2.01, -2.86, 35.56], [2.34, -12.89, 34.35], [-1.52, -1.19, 34.35], [4.03, -13.31, 33.15], [0.16, -1.6, 33.15], [4.51, -11.64, 31.95], [-3.71, -2.44, 31.95], [6.17, -12.06, 30.73], [-2.0, -2.86, 30.79], [2.39, -12.95, 29.5], [-1.55, -1.21, 29.55], [4.03, -13.5, 28.25], [0.17, -1.63, 28.4], [-3.58, -2.69, 27.11]], "largest_force_eV_per_A": 0.018}, "notes_on_the_results": {"warnings": ["Alone, the slab of LiNbO₂ has states deep in its gap, as a face that isn't fully reconstructed does. Its bare levels, the dipole and the work may therefore be far from a real surface's, and so may the line-up where the crystals hardly bond.", "BeS's bare levels, and so the dipole, are those of its partly filled plane, and may be far from a real surface's. So may the line-up, where the crystals hardly bond."]}, "run_times": ["structure search with the learned potential PET-MAD and D3 (256 atoms): 1,013 s on 16 vCPUs (AMD EPYC).", "r²SCAN+rVV10 potentials and edges of a bulk crystal in our DFT code, 2 runs (2 to 8 atoms): 4 to 8 s each on 16 vCPUs (AMD EPYC).", "HSE06 band edges of a bulk crystal in our DFT code, 2 runs (2 to 8 atoms): 5 to 6 s each on 16 vCPUs (AMD EPYC).", "r²SCAN+rVV10 relaxation of a slab in our DFT code, 4 runs (96 to 256 atoms): 38 to 994 s each on 16 vCPUs (Intel Xeon).", "r²SCAN+rVV10 single point of a slab in our DFT code, 4 runs (96 to 256 atoms): 48 to 454 s each on 16 vCPUs (Intel Xeon).", "r²SCAN+rVV10 relaxation of a slab in our DFT code (160 atoms): 409 s on 16 vCPUs (AMD EPYC).", "r²SCAN+rVV10 single point of a slab in our DFT code (160 atoms): 247 s on 16 vCPUs (AMD EPYC)."]}